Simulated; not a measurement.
{"series": "The slip by 1/2[1 -1 0] on (1 1 1), in the shuffle set in zinc-blende ZnS, by biaxial strain", "what_changes": "the biaxial strain", "about": "These values are gathered from the members' own records, and the series may have further members that aren't given here. A pair of members is compared in the methods that have both. The methods disagree on it if two put it in opposite orders, each by more than any stated margin, and it's otherwise too close to tell if one is within that margin. Signs are counted likewise. A percentage is null where the mean size is within the margin. Agreement between methods doesn't show that they're right.", "quantities": [{"quantity": "the highest energy on the straight path, in mJ/m²", "methods_and_checks": [{"for": ["−2% of biaxial strain", "+2% of biaxial strain"], "about": "r²SCAN relaxed a member in the DFT code, with plane waves and PAW, and any other functional is a single point on that structure, scaled to its own volume but for HSE06 and TASK. The strain lies in the fault's plane, and the crystal is free along the normal. The energy of slip hasn't been checked against measurements. The effect of strain or of carriers hasn't been checked against measurements."}, {"for": ["none"], "about": "r²SCAN relaxed a member in the DFT code, with plane waves and PAW, and any other functional is a single point on that structure, scaled to its own volume but for HSE06 and TASK. The energy of slip hasn't been checked against measurements."}], "members": [{"member": "−2% of biaxial strain", "r2SCAN": 945.0, "HSE06": 914.0, "PBEsol": 894.0, "LDA": 951.0}, {"member": "none", "r2SCAN": 986.0, "HSE06": 957.0, "PBEsol": 937.0, "LDA": 995.0}, {"member": "+2% of biaxial strain", "r2SCAN": 1021.0, "HSE06": 995.0, "PBEsol": 972.0, "LDA": 1031.0}], "agreement": {"margin": 5.0, "all methods": {"on_each_member's_sign": {"agree": 3, "disagree": 0}, "on_each_pair's_order": {"agree": 3, "disagree": 0}}, "HSE06 against r2SCAN": {"on_each_member's_sign": {"agree": 3, "disagree": 0}, "on_each_pair's_order": {"agree": 3, "disagree": 0}, "mean_difference": -28.7, "mean_absolute_difference_as_percent_of_the_mean_size": 2.9, "mean_absolute_difference_in_changes_between_members_as_percent_of_their_mean_size": 6.6}, "PBEsol against r2SCAN": {"on_each_member's_sign": {"agree": 3, "disagree": 0}, "on_each_pair's_order": {"agree": 3, "disagree": 0}, "mean_difference": -49.7, "mean_absolute_difference_as_percent_of_the_mean_size": 5.0, "mean_absolute_difference_in_changes_between_members_as_percent_of_their_mean_size": 2.6}, "LDA against r2SCAN": {"on_each_member's_sign": {"agree": 3, "disagree": 0}, "on_each_pair's_order": {"agree": 3, "disagree": 0}, "mean_difference": 8.33, "mean_absolute_difference_as_percent_of_the_mean_size": 0.8, "mean_absolute_difference_in_changes_between_members_as_percent_of_their_mean_size": 5.3}}}, {"quantity": "the highest energy on the path that relaxes sideways, in mJ/m²", "methods_and_checks": [{"for": ["−2% of biaxial strain", "+2% of biaxial strain"], "about": "r²SCAN relaxed a member in the DFT code, with plane waves and PAW, and any other functional is a single point on that structure, scaled to its own volume but for HSE06 and TASK. The strain lies in the fault's plane, and the crystal is free along the normal. The energy of slip hasn't been checked against measurements. The effect of strain or of carriers hasn't been checked against measurements."}, {"for": ["none"], "about": "r²SCAN relaxed a member in the DFT code, with plane waves and PAW, and any other functional is a single point on that structure, scaled to its own volume but for HSE06 and TASK. The energy of slip hasn't been checked against measurements."}], "members": [{"member": "−2% of biaxial strain", "r2SCAN": 818.0, "HSE06": 801.0, "PBEsol": 778.0, "LDA": 825.0}, {"member": "none", "r2SCAN": 854.0, "HSE06": 839.0, "PBEsol": 817.0, "LDA": 867.0}, {"member": "+2% of biaxial strain", "r2SCAN": 883.0, "HSE06": 871.0, "PBEsol": 848.0, "LDA": 899.0}], "agreement": {"margin": 5.0, "all methods": {"on_each_member's_sign": {"agree": 3, "disagree": 0}, "on_each_pair's_order": {"agree": 3, "disagree": 0}}, "HSE06 against r2SCAN": {"on_each_member's_sign": {"agree": 3, "disagree": 0}, "on_each_pair's_order": {"agree": 3, "disagree": 0}, "mean_difference": -14.7, "mean_absolute_difference_as_percent_of_the_mean_size": 1.7, "mean_absolute_difference_in_changes_between_members_as_percent_of_their_mean_size": 7.7}, "PBEsol against r2SCAN": {"on_each_member's_sign": {"agree": 3, "disagree": 0}, "on_each_pair's_order": {"agree": 3, "disagree": 0}, "mean_difference": -37.3, "mean_absolute_difference_as_percent_of_the_mean_size": 4.4, "mean_absolute_difference_in_changes_between_members_as_percent_of_their_mean_size": 7.7}, "LDA against r2SCAN": {"on_each_member's_sign": {"agree": 3, "disagree": 0}, "on_each_pair's_order": {"agree": 3, "disagree": 0}, "mean_difference": 12.0, "mean_absolute_difference_as_percent_of_the_mean_size": 1.4, "mean_absolute_difference_in_changes_between_members_as_percent_of_their_mean_size": 13.8}}}]}